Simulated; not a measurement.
{"formula": "Cs6PaO6", "space_group": "R-3", "property": "Bader charges", "method": {"name": "r²SCAN+rVV10, with Bader's analysis of the density", "program": "our DFT code", "known_error": "In our tests on over 100 crystals, our DFT code's and VASP's mean charges of an element differed by 0.01 e in the median, and by about 0.3 e at most, in perchlorates, where our DFT code's match a calculation with all the electrons."}, "notes": ["A Bader charge is not an oxidation state: in a salt it's usually smaller, and in an alloy it also counts how the atoms share the space.", "Our own script averages the atoms' charges, and gives any maximum of the density on a bond between two like atoms of a non-metal or metalloid to those atoms.", "Electrons between the atoms, as in an electride, count as an atom's unless the density has a maximum there.", "The values leave out spin–orbit coupling.", "The remaining notes are on the crystal's structure and ground state.", "Few compounds of Pa have been made, so a missing competing phase is likelier than usual.", "Without a U, r²SCAN+rVV10 can turn an insulating oxide or halide with moments into a metal.", "r²SCAN+rVV10 can give a metal moments that are too large, or that the real one lacks, and can choose the wrong order."], "caution": "The crystal's structure or ground state is in some doubt; see the notes after the results.", "values": {"mean_charges_e": {"Cs": 0.79, "Pa": 2.85, "O": -1.27}, "mean_basin_volumes_Å3": {"Cs": 34.2, "Pa": 15.8, "O": 16.4}}, "structure": {"cell": {"a": 10.711, "c": 9.649}, "sites": [["Cs", "18f", 0.0444, 0.2448, 0.6653], ["Pa", "3a", 0, 0, 0], ["O", "18f", 0.0305, 0.18, 0.1281]], "relaxed_in": "r²SCAN+rVV10", "starting_structure": "a guess, made by putting other elements into another crystal's structure, and relaxing or resizing it with learned potentials"}, "ground_state": {"method": "r²SCAN+rVV10", "program": "our DFT code", "energy_above_hull_meV_per_atom": 0, "magnetic_order": "ferromagnetic", "kind_of_order_is_decided_in_this_method": false}, "notes_on_the_results": {"notes": ["The remaining notes are on the crystal's structure and ground state.", "The magnetic order is undecided, since a rougher run with opposed spins, which are slight within the atomic spheres, ended near or below parallel spins and wasn't followed up.", "The ground state's Fermi level lies about 0.2 eV below a gap of about 2.6 eV, with 1 hole between them for every 13 atoms."]}, "run_times": {"this_property": ["Our DFT code, r²SCAN+rVV10 single point with Bader charges (13 atoms, 7×7×7 k-mesh, spin-polarised): 37 s on 16 vCPUs (AMD EPYC)."]}}